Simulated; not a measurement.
{"series": "Selective deposition: MoOCl₄ [tetrachlorooxomolybdenum] on a layer of SiMe₃(NMe₂) [(dimethylamino)trimethylsilane] on each surface", "what_changes": "the surface", "about": "These values are gathered from the members' own records, and the series may have further members that aren't given here. A pair of members is compared in the methods that have both. The methods disagree on it if two put it in opposite orders, each by more than any stated margin, and it's otherwise too close to tell if one is within that margin. Signs are counted likewise. A percentage is null where the mean size is within the margin. Agreement between methods doesn't show that they're right.", "quantities": [{"quantity": "the whole precursor's adsorption energy on the full layer, in eV", "methods_and_checks": ["Plane-wave PAW DFT on slabs in the DFT code. Learned potentials proposed the structures, r²SCAN+rVV10 converged them, and any other method is a single point on those. Energies have no zero-point terms. Each member has the fastest of its searched reactions, by transition-state theory at 250 °C and 10 Pa, so the sort can change along the series. A product can fall back until its by-product leaves, or until a further step uses it up, which is assumed to take a second. An H atom that splits off an arriving molecule on a metal is assumed not to return. The layer is one packing in a small periodic cell, on an ideal slab, and a missing molecule repeats in every cell. A real layer has a range of gaps, and boundaries and dirt, and can spread aside to make room. A co-reactant can also change it, as by hydrolysing a silane's remaining ligands. So these numbers don't say whether a real film grows. No barrier in a layer has been checked against a measurement. Forty cases on layers were searched again, from another seed and with twice the effort. In r²SCAN+rVV10, 76 bound states moved by 0.06 eV on average (5% of the binding), and three were lower by 0.2 to 0.9 eV. 126 reactions' tops moved by 0.15 eV (13% of their mean distance from the gas's level): 12 were lower by 0.2 to 1.3 eV, and 14 higher by 0.2 to 1.0. So the fastest rate at 250 °C moved over a hundredfold on 17 of 75 faces. Both searches share their potentials and their rules for sites, and can miss the same path. These are calculated steps on ideal slabs, and no forecast of whether or where a film grows, even where the methods agree. A rule that we built on such steps called 22 of 50 published cases of selective deposition rightly (44%), where always saying “no selectivity” gets 25."], "members": [{"member": "amorphous Al₂O₃ with 7.2 OH per nm²", "r²SCAN+rVV10": -0.72, "rev-vdW-DF2": -0.62, "optB88-vdW": -0.92, "HSE06-D3(BJ)": -0.87}, {"member": "amorphous SiO₂ with 4.1 OH per nm²", "r²SCAN+rVV10": -0.5, "rev-vdW-DF2": -0.45, "optB88-vdW": -0.68, "HSE06-D3(BJ)": -0.63}, {"member": "bare Mo(110)", "r²SCAN+rVV10": -3.45, "rev-vdW-DF2": -2.92, "optB88-vdW": -3.08}, {"member": "bare W(110)", "r²SCAN+rVV10": -4.74, "rev-vdW-DF2": -4.04, "optB88-vdW": -4.18}], "agreement": {"margin": 0.1, "all methods": {"on_each_member's_sign": {"agree": 4, "disagree": 0}, "on_each_pair's_order": {"agree": 6, "disagree": 0}}, "rev-vdW-DF2 against r²SCAN+rVV10": {"on_each_member's_sign": {"agree": 4, "disagree": 0}, "on_each_pair's_order": {"agree": 6, "disagree": 0}, "mean_difference": 0.345, "mean_absolute_difference_as_percent_of_the_mean_size": 14.7, "mean_absolute_difference_in_changes_between_members_as_percent_of_their_mean_size": 15.4}, "optB88-vdW against r²SCAN+rVV10": {"on_each_member's_sign": {"agree": 4, "disagree": 0}, "on_each_pair's_order": {"agree": 6, "disagree": 0}, "mean_difference": 0.138, "mean_absolute_difference_as_percent_of_the_mean_size": 13.9, "mean_absolute_difference_in_changes_between_members_as_percent_of_their_mean_size": 18.3}, "HSE06-D3(BJ) against r²SCAN+rVV10": {"on_each_member's_sign": {"agree": 2, "disagree": 0}, "on_each_pair's_order": {"agree": 1, "disagree": 0}, "mean_difference": -0.14, "mean_absolute_difference_as_percent_of_the_mean_size": 23.0, "mean_absolute_difference_in_changes_between_members_as_percent_of_their_mean_size": 9.1}}}, {"quantity": "the energy of the fastest reaction's top on the full layer, from the reactants, in eV", "methods_and_checks": ["Plane-wave PAW DFT on slabs in the DFT code. Learned potentials proposed the structures, r²SCAN+rVV10 converged them, and any other method is a single point on those. Energies have no zero-point terms. Each member has the fastest of its searched reactions, by transition-state theory at 250 °C and 10 Pa, so the sort can change along the series. A product can fall back until its by-product leaves, or until a further step uses it up, which is assumed to take a second. An H atom that splits off an arriving molecule on a metal is assumed not to return. The layer is one packing in a small periodic cell, on an ideal slab, and a missing molecule repeats in every cell. A real layer has a range of gaps, and boundaries and dirt, and can spread aside to make room. A co-reactant can also change it, as by hydrolysing a silane's remaining ligands. So these numbers don't say whether a real film grows. No barrier in a layer has been checked against a measurement. Forty cases on layers were searched again, from another seed and with twice the effort. In r²SCAN+rVV10, 76 bound states moved by 0.06 eV on average (5% of the binding), and three were lower by 0.2 to 0.9 eV. 126 reactions' tops moved by 0.15 eV (13% of their mean distance from the gas's level): 12 were lower by 0.2 to 1.3 eV, and 14 higher by 0.2 to 1.0. So the fastest rate at 250 °C moved over a hundredfold on 17 of 75 faces. Both searches share their potentials and their rules for sites, and can miss the same path. These are calculated steps on ideal slabs, and no forecast of whether or where a film grows, even where the methods agree. A rule that we built on such steps called 22 of 50 published cases of selective deposition rightly (44%), where always saying “no selectivity” gets 25."], "members": [{"member": "amorphous Al₂O₃ with 7.2 OH per nm²", "note": "O–H* + MoOCl₄ → O–MoOCl₃* + HCl. Somewhere on its path other bonds changed too, or an inhibitor was pushed up.", "r²SCAN+rVV10": 0.68, "rev-vdW-DF2": 0.77, "optB88-vdW": 0.42, "HSE06-D3(BJ)": 0.53}, {"member": "amorphous SiO₂ with 4.1 OH per nm²", "note": "O–[C₃H₉Si]* + MoOCl₄ → O–MoCl₄(O[C₃H₉Si])*, where the inhibitor's group is in square brackets.", "r²SCAN+rVV10": 1.44, "rev-vdW-DF2": 1.58, "optB88-vdW": 1.29, "HSE06-D3(BJ)": 1.55}, {"member": "bare Mo(110)", "note": "MoOCl₄ → MoOCl₃* + Cl*. It's taken to have no barrier, which DFT didn't test. Somewhere on its path inhibitors have moved across the face, with no barrier calculated for that."}, {"member": "bare W(110)", "note": "MoOCl₄ → MoOCl₃* + Cl*, where the product has changes beyond this equation (1 more Cl parted from the Mo). Somewhere on its path inhibitors have moved across the face, with no barrier calculated for that. Somewhere on its path other bonds changed too, or an inhibitor was pushed up.", "r²SCAN+rVV10": -4.18, "rev-vdW-DF2": -3.56, "optB88-vdW": -3.66}], "agreement": {"margin": 0.1, "all methods": {"on_each_member's_sign": {"agree": 3, "disagree": 0}, "on_each_pair's_order": {"agree": 3, "disagree": 0}}, "rev-vdW-DF2 against r²SCAN+rVV10": {"on_each_member's_sign": {"agree": 3, "disagree": 0}, "on_each_pair's_order": {"agree": 3, "disagree": 0}, "mean_difference": 0.283, "mean_absolute_difference_as_percent_of_the_mean_size": 13.5, "mean_absolute_difference_in_changes_between_members_as_percent_of_their_mean_size": 9.4}, "optB88-vdW against r²SCAN+rVV10": {"on_each_member's_sign": {"agree": 3, "disagree": 0}, "on_each_pair's_order": {"agree": 3, "disagree": 0}, "mean_difference": 0.0367, "mean_absolute_difference_as_percent_of_the_mean_size": 14.8, "mean_absolute_difference_in_changes_between_members_as_percent_of_their_mean_size": 13.9}, "HSE06-D3(BJ) against r²SCAN+rVV10": {"on_each_member's_sign": {"agree": 2, "disagree": 0}, "on_each_pair's_order": {"agree": 1, "disagree": 0}, "mean_difference": -0.02, "mean_absolute_difference_as_percent_of_the_mean_size": 12.3, "mean_absolute_difference_in_changes_between_members_as_percent_of_their_mean_size": 34.2}}}, {"quantity": "the whole precursor's adsorption energy on the layer with one molecule missing, in eV", "methods_and_checks": ["Plane-wave PAW DFT on slabs in the DFT code. Learned potentials proposed the structures, r²SCAN+rVV10 converged them, and any other method is a single point on those. Energies have no zero-point terms. Each member has the fastest of its searched reactions, by transition-state theory at 250 °C and 10 Pa, so the sort can change along the series. A product can fall back until its by-product leaves, or until a further step uses it up, which is assumed to take a second. An H atom that splits off an arriving molecule on a metal is assumed not to return. The layer is one packing in a small periodic cell, on an ideal slab, and a missing molecule repeats in every cell. A real layer has a range of gaps, and boundaries and dirt, and can spread aside to make room. A co-reactant can also change it, as by hydrolysing a silane's remaining ligands. So these numbers don't say whether a real film grows. No barrier in a layer has been checked against a measurement. Forty cases on layers were searched again, from another seed and with twice the effort. In r²SCAN+rVV10, 76 bound states moved by 0.06 eV on average (5% of the binding), and three were lower by 0.2 to 0.9 eV. 126 reactions' tops moved by 0.15 eV (13% of their mean distance from the gas's level): 12 were lower by 0.2 to 1.3 eV, and 14 higher by 0.2 to 1.0. So the fastest rate at 250 °C moved over a hundredfold on 17 of 75 faces. Both searches share their potentials and their rules for sites, and can miss the same path. These are calculated steps on ideal slabs, and no forecast of whether or where a film grows, even where the methods agree. A rule that we built on such steps called 22 of 50 published cases of selective deposition rightly (44%), where always saying “no selectivity” gets 25."], "members": [{"member": "amorphous Al₂O₃ with 7.2 OH per nm²", "r²SCAN+rVV10": -0.83, "rev-vdW-DF2": -0.74, "optB88-vdW": -1.02, "HSE06-D3(BJ)": -1.01}, {"member": "amorphous SiO₂ with 4.1 OH per nm²", "r²SCAN+rVV10": -0.63, "rev-vdW-DF2": -0.54, "optB88-vdW": -0.81, "HSE06-D3(BJ)": -0.75}, {"member": "bare Mo(110)", "r²SCAN+rVV10": -7.22, "rev-vdW-DF2": -6.56, "optB88-vdW": -6.55}, {"member": "bare W(110)", "r²SCAN+rVV10": -6.12, "rev-vdW-DF2": -5.37, "optB88-vdW": -5.39}], "agreement": {"margin": 0.1, "all methods": {"on_each_member's_sign": {"agree": 4, "disagree": 0}, "on_each_pair's_order": {"agree": 6, "disagree": 0}}, "rev-vdW-DF2 against r²SCAN+rVV10": {"on_each_member's_sign": {"agree": 4, "disagree": 0}, "on_each_pair's_order": {"agree": 6, "disagree": 0}, "mean_difference": 0.398, "mean_absolute_difference_as_percent_of_the_mean_size": 10.7, "mean_absolute_difference_in_changes_between_members_as_percent_of_their_mean_size": 10.2}, "optB88-vdW against r²SCAN+rVV10": {"on_each_member's_sign": {"agree": 4, "disagree": 0}, "on_each_pair's_order": {"agree": 6, "disagree": 0}, "mean_difference": 0.258, "mean_absolute_difference_as_percent_of_the_mean_size": 12.0, "mean_absolute_difference_in_changes_between_members_as_percent_of_their_mean_size": 14.4}, "HSE06-D3(BJ) against r²SCAN+rVV10": {"on_each_member's_sign": {"agree": 2, "disagree": 0}, "on_each_pair's_order": {"agree": 1, "disagree": 0}, "mean_difference": -0.15, "mean_absolute_difference_as_percent_of_the_mean_size": 20.5, "mean_absolute_difference_in_changes_between_members_as_percent_of_their_mean_size": 30.0}}}, {"quantity": "the energy of the fastest reaction's top on the layer with one molecule missing, from the reactants, in eV", "methods_and_checks": ["Plane-wave PAW DFT on slabs in the DFT code. Learned potentials proposed the structures, r²SCAN+rVV10 converged them, and any other method is a single point on those. Energies have no zero-point terms. Each member has the fastest of its searched reactions, by transition-state theory at 250 °C and 10 Pa, so the sort can change along the series. A product can fall back until its by-product leaves, or until a further step uses it up, which is assumed to take a second. An H atom that splits off an arriving molecule on a metal is assumed not to return. The layer is one packing in a small periodic cell, on an ideal slab, and a missing molecule repeats in every cell. A real layer has a range of gaps, and boundaries and dirt, and can spread aside to make room. A co-reactant can also change it, as by hydrolysing a silane's remaining ligands. So these numbers don't say whether a real film grows. No barrier in a layer has been checked against a measurement. Forty cases on layers were searched again, from another seed and with twice the effort. In r²SCAN+rVV10, 76 bound states moved by 0.06 eV on average (5% of the binding), and three were lower by 0.2 to 0.9 eV. 126 reactions' tops moved by 0.15 eV (13% of their mean distance from the gas's level): 12 were lower by 0.2 to 1.3 eV, and 14 higher by 0.2 to 1.0. So the fastest rate at 250 °C moved over a hundredfold on 17 of 75 faces. Both searches share their potentials and their rules for sites, and can miss the same path. These are calculated steps on ideal slabs, and no forecast of whether or where a film grows, even where the methods agree. A rule that we built on such steps called 22 of 50 published cases of selective deposition rightly (44%), where always saying “no selectivity” gets 25."], "members": [{"member": "amorphous Al₂O₃ with 7.2 OH per nm²", "note": "O–H* + MoOCl₄ → O–MoOCl₃* + HCl.", "r²SCAN+rVV10": -0.72, "rev-vdW-DF2": -0.53, "optB88-vdW": -0.83, "HSE06-D3(BJ)": -0.85}, {"member": "amorphous SiO₂ with 4.1 OH per nm²", "note": "O–H* + MoOCl₄ → O–MoOCl₃* + HCl.", "r²SCAN+rVV10": 0.31, "rev-vdW-DF2": 0.45, "optB88-vdW": 0.2, "HSE06-D3(BJ)": 0.3}, {"member": "bare Mo(110)", "note": "MoOCl₄ → MoOCl₃* + Cl*. It's taken to have no barrier, which DFT didn't test."}, {"member": "bare W(110)", "note": "MoOCl₄ → its products* (Mo–O parted). It's taken to have no barrier, which DFT didn't test."}], "agreement": {"margin": 0.1, "all methods": {"on_each_member's_sign": {"agree": 2, "disagree": 0}, "on_each_pair's_order": {"agree": 1, "disagree": 0}}, "rev-vdW-DF2 against r²SCAN+rVV10": {"on_each_member's_sign": {"agree": 2, "disagree": 0}, "on_each_pair's_order": {"agree": 1, "disagree": 0}, "mean_difference": 0.165, "mean_absolute_difference_as_percent_of_the_mean_size": 32.0, "mean_absolute_difference_in_changes_between_members_as_percent_of_their_mean_size": 4.9}, "optB88-vdW against r²SCAN+rVV10": {"on_each_member's_sign": {"agree": 2, "disagree": 0}, "on_each_pair's_order": {"agree": 1, "disagree": 0}, "mean_difference": -0.11, "mean_absolute_difference_as_percent_of_the_mean_size": 21.4, "mean_absolute_difference_in_changes_between_members_as_percent_of_their_mean_size": 0.0}, "HSE06-D3(BJ) against r²SCAN+rVV10": {"on_each_member's_sign": {"agree": 2, "disagree": 0}, "on_each_pair's_order": {"agree": 1, "disagree": 0}, "mean_difference": -0.07, "mean_absolute_difference_as_percent_of_the_mean_size": 13.6, "mean_absolute_difference_in_changes_between_members_as_percent_of_their_mean_size": 11.7}}}]}